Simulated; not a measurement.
{"formula": "K3LaBi2O6", "space_group": "P-3m1", "property": "band gap", "method": {"name": "HSE06, without phonons or spin–orbit coupling, but for the values that name the coupling", "program": "dft", "known_error": "In our tests on crystals other than halides to which it gave 4 to 6 eV, HSE06 missed 14 measured band gaps by 0.4 eV on average, nearly always too narrow, and 28 edges of absorption by as much, either way."}, "notes": ["HSE06's band edges were sought on its k-mesh, at points where the ground state's bands lie at or near their edges, and where its own levels pointed to a narrower gap. So a place that symmetry doesn't fix is usually taken from those bands, and is only rough.", "The change that spin–orbit coupling makes to the gap is from HSE06 made self-consistent with it.", "Coordinates of k are in the reciprocal axes of the conventional cell."], "values": {"band_gap_eV": 4.18, "gap_type": "indirect", "valence_top_at": "L", "conduction_bottom_at": "K", "least_direct_gap_eV": 4.39, "least_direct_gap_at": "near k = (0.37, 0.25, 0)", "band_gap_with_spin_orbit_eV": 4.14, "least_direct_gap_with_spin_orbit_eV": 4.23}, "structure": {"cell": {"a": 6.328, "c": 7.131}, "sites": [["K", "1a", 0, 0, 0], ["K", "2d", "1/3", "2/3", 0.3774], ["La", "1b", 0, 0, 0.5], ["Bi", "2d", "1/3", "2/3", 0.851], ["O", "6i", 0.1737, 0.8263, 0.703]], "relaxed_in": "r²SCAN", "starting_structure": "a guess, made by putting other elements into another crystal's structure, and relaxing or resizing it with learned potentials"}, "ground_state": {"method": "r²SCAN", "program": "dft", "energy_above_hull_meV_per_atom": 0, "band_gap_eV": 3.48, "band_gap_with_spin_orbit_eV": 3.47, "magnetic_order": "none"}, "run_times": {"this_property": ["HSE06 single point with band energies, 2 runs (12 atoms): 14 s (18 k-points, bands at 3 k-points) and 29 s (3×3×3 k-mesh, bands at 8 k-points) on 16 vCPUs.", "HSE06+SOC single point with band energies (12 atoms, 18 k-points, bands at 3 k-points): 1.7 min on 16 vCPUs (AMD EPYC).", "Together these used 38 vCPU-minutes."]}}